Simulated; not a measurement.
{"formula": "Ge2B2O5", "space_group": "P1", "property": "band gap", "method": {"name": "HSE06, without phonons or spin–orbit coupling, but for the values that name the coupling", "program": "dft"}, "notes": ["HSE06's band edges were sought on its k-mesh, at points where the ground state's bands lie at or near their edges, and where its own levels pointed to a narrower gap. So a place that symmetry doesn't fix is usually taken from those bands, and is only rough.", "Coordinates of k are in the reciprocal axes of the conventional cell."], "values": {"band_gap_eV": 4.36, "gap_type": "indirect", "valence_top_at": "near k = (0.31, 0.04, 0.4)", "conduction_bottom_at": "zone-boundary point k = (0, 0.5, 0)", "least_direct_gap_eV": 4.41, "least_direct_gap_at": "zone-boundary point k = (0, 0.5, 0)", "band_gap_with_spin_orbit_eV": 4.35}, "structure": {"cell": {"a": 6.598, "b": 7.088, "c": 7.686, "alpha": 76.7, "beta": 77.34, "gamma": 72.99}, "sites": [["Ge", "1a", 0, 0, 0], ["Ge", "1a", 0.0089, 0.0048, 0.5608], ["Ge", "1a", 0.1964, 0.4767, 0.3283], ["Ge", "1a", 0.5742, 0.9686, 0.8607], ["Ge", "1a", 0.6972, 0.4609, 0.6096], ["Ge", "1a", 0.7679, 0.4244, 0.1838], ["B", "1a", 0.0496, 0.6087, 0.7993], ["B", "1a", 0.1962, 0.2749, 0.699], ["B", "1a", 0.2046, 0.3166, 0.0078], ["B", "1a", 0.5095, 0.8182, 0.4039], ["B", "1a", 0.5388, 0.1186, 0.1699], ["B", "1a", 0.5529, 0.1175, 0.4889], ["O", "1a", 0.0129, 0.235, 0.0799], ["O", "1a", 0.0551, 0.1361, 0.7403], ["O", "1a", 0.0743, 0.4855, 0.6781], ["O", "1a", 0.1238, 0.5327, 0.96], ["O", "1a", 0.3227, 0.229, 0.8467], ["O", "1a", 0.3331, 0.2558, 0.521], ["O", "1a", 0.3383, 0.2793, 0.1468], ["O", "1a", 0.4924, 0.9245, 0.2339], ["O", "1a", 0.5086, 0.62, 0.4498], ["O", "1a", 0.542, 0.9111, 0.531], ["O", "1a", 0.6438, 0.1731, 0.2977], ["O", "1a", 0.6868, 0.1083, 0.9946], ["O", "1a", 0.686, 0.139, 0.6125], ["O", "1a", 0.9134, 0.4036, 0.3877], ["O", "1a", 0.9455, 0.8077, 0.7632]], "relaxed_in": "r²SCAN", "starting_structure": "a guess, made by putting other elements into another crystal's structure, and relaxing or resizing it with learned potentials"}, "ground_state": {"method": "r²SCAN", "program": "dft", "energy_above_hull_meV_per_atom": 100, "band_gap_eV": 3.62, "magnetic_order": "none"}, "notes_on_the_results": {"notes": ["The gap with spin–orbit coupling is HSE06's, less the 0.01 eV that the coupling takes from the gap in r²SCAN on this structure."], "on_the_method": {"known_error": "In our tests on crystals other than halides to which it gave 4 to 6 eV, HSE06 missed 14 measured band gaps by 0.4 eV on average, nearly always too narrow, and 28 edges of absorption by as much, either way."}}, "run_times": {"this_property": ["HSE06 single point with band energies (27 atoms, 18 k-points, bands at 8 k-points): 66 s on 16 vCPUs (AMD EPYC).", "r²SCAN+SOC single point with band energies (27 atoms, 36 k-points, with a search for the band edges over many further k-points): 95 s on 16 vCPUs (AMD EPYC).", "Together these used 43 vCPU-minutes.", "Of these, the runs added for a study of the band edges with spin–orbit coupling (methods run: r²SCAN+SOC) used 25 vCPU-minutes.", "A calculation may also rest on runs that weren't added for it."]}}